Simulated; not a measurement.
{"material": "amorphous Si₇₉Al₂₁ oxynitride with 34% N", "family": "silicate, aluminate and oxynitride glasses", "design": {"Al": 21, "Mg": 0, "Sr": 0, "La": 0, "Y": 0, "Sc": 0, "Ta": 0, "Ti": 0, "nitrogen": 34}, "nominal_atomic_percent": {"Si": 30.16, "Al": 8.02, "O": 40.81, "N": 21.02}, "method": "One small cell of this glass, which a learned potential quenched from the melt. r²SCAN in the DFT code relaxed the atoms without spin, in a cell whose volume the potential had set, and HSE06 was run on the result. A gap lies between a cell's highest filled and lowest empty levels at Γ, so tail and defect states count. The formation energy is from the elements' crystals and O₂ and N₂ molecules, with no correction. The quench is many orders of magnitude faster than any real melt's, and the glass has no hydrogen or pores, so a deposited film may be denser or lighter. This composition may crystallise, unmix or lose nitrogen when it is really melted.", "check_against_measurements": "None of these values has been checked against measurements.", "atoms_in_the_cell": {"Al": 6, "N": 16, "O": 33, "Si": 24}, "shows_crystalline_order": false, "formation_energy_ev_per_atom": -2.243, "r2scan_gap_ev": 3.991, "hse06_gap_ev": 4.965, "relaxation": {"converged": true, "steps": 5, "energy_change_ev": -0.072, "largest_force_left_ev_per_angstrom": 0.035}, "structure_from_the_learned_potential": {"cubic_cell_side_angstrom": 10.017, "positions_angstrom": {"Al": [[0.248, 9.394, 1.025], [4.65, 1.675, 5.851], [7.343, 9.209, 9.347], [8.046, 7.716, 2.799], [7.733, 5.899, 4.905], [6.125, 3.858, 9.867]], "N": [[1.145, 6.595, 6.039], [0.694, 8.722, 4.805], [5.426, 5.297, 7.307], [5.734, 3.756, 2.997], [2.854, 9.176, 6.883], [7.398, 3.804, 8.5], [6.601, 1.096, 2.984], [5.304, 0.028, 5.338], [6.337, 5.43, 0.832], [1.246, 0.897, 1.291], [3.364, 7.945, 4.759], [8.08, 0.247, 5.15], [9.652, 2.709, 9.715], [4.218, 1.594, 1.735], [0.631, 3.589, 2.394], [1.757, 6.235, 3.38]], "O": [[5.1, 7.921, 7.048], [3.179, 4.067, 2.582], [8.041, 7.66, 1.024], [0.015, 4.527, 7.635], [3.346, 6.442, 9.144], [2.286, 2.837, 0.292], [3.314, 0.408, 9.432], [4.482, 3.911, 9.247], [7.031, 9.886, 7.773], [7.128, 6.026, 3.252], [7.51, 4.402, 5.719], [2.646, 4.68, 7.237], [6.712, 8.512, 3.531], [0.265, 1.454, 4.205], [6.321, 2.271, 6.516], [8.411, 3.155, 3.502], [6.982, 7.31, 8.825], [1.745, 5.546, 0.86], [4.618, 6.174, 3.125], [1.163, 8.077, 0.264], [9.111, 6.709, 4.012], [1.094, 0.811, 8.148], [8.833, 1.622, 7.391], [9.058, 9.964, 9.653], [3.242, 7.653, 1.678], [6.72, 2.496, 1.011], [6.193, 9.88, 0.451], [9.301, 9.251, 2.708], [7.381, 6.97, 6.208], [0.627, 4.016, 5.143], [3.516, 1.665, 7.135], [3.95, 2.428, 4.473], [8.88, 5.493, 9.796]], "Si": [[7.047, 2.721, 2.783], [6.646, 3.972, 7.001], [1.158, 4.924, 6.534], [0.612, 6.976, 4.434], [0.804, 2.564, 0.976], [2.378, 6.989, 0.407], [7.552, 0.91, 6.681], [1.958, 8.19, 5.853], [4.33, 8.791, 5.923], [3.299, 7.094, 3.249], [1.788, 4.856, 2.325], [2.691, 0.535, 7.905], [6.621, 9.933, 4.24], [5.829, 1.038, 1.444], [7.558, 6.373, 0.143], [5.86, 5.386, 2.476], [9.035, 4.13, 8.875], [4.207, 2.911, 2.978], [0.013, 3.049, 3.914], [9.675, 1.268, 8.739], [3.892, 5.083, 8.278], [2.847, 1.323, 0.693], [6.236, 6.843, 7.31], [9.624, 9.959, 4.274]]}}, "structure_relaxed_by_dft": {"cubic_cell_side_angstrom": 10.017, "positions_angstrom": {"Al": [[0.263, 9.378, 1.007], [4.64, 1.685, 5.852], [7.339, 9.197, 9.346], [8.034, 7.721, 2.797], [7.727, 5.908, 4.915], [6.123, 3.858, 9.874]], "N": [[1.151, 6.582, 6.035], [0.691, 8.719, 4.814], [5.409, 5.289, 7.293], [5.741, 3.762, 2.999], [2.859, 9.195, 6.876], [7.392, 3.844, 8.496], [6.575, 1.105, 2.992], [5.303, 0.039, 5.352], [6.337, 5.426, 0.835], [1.231, 0.897, 1.243], [3.373, 7.951, 4.762], [8.078, 0.249, 5.149], [9.659, 2.714, 9.702], [4.209, 1.599, 1.725], [0.648, 3.581, 2.391], [1.759, 6.243, 3.374]], "O": [[5.09, 7.926, 7.067], [3.192, 4.081, 2.567], [8.038, 7.658, 1.017], [0.008, 4.543, 7.631], [3.339, 6.434, 9.137], [2.285, 2.855, 0.293], [3.309, 0.425, 9.431], [4.492, 3.901, 9.242], [7.004, 9.895, 7.786], [7.127, 6.044, 3.249], [7.52, 4.4, 5.718], [2.632, 4.649, 7.258], [6.7, 8.523, 3.532], [0.281, 1.441, 4.18], [6.314, 2.282, 6.522], [8.418, 3.14, 3.502], [6.988, 7.302, 8.825], [1.751, 5.542, 0.858], [4.624, 6.178, 3.153], [1.181, 8.068, 0.248], [9.111, 6.707, 4.022], [1.102, 0.824, 8.141], [8.819, 1.606, 7.408], [9.059, 9.954, 9.646], [3.248, 7.642, 1.686], [6.731, 2.481, 1.01], [6.193, 9.864, 0.464], [9.291, 9.232, 2.72], [7.372, 6.98, 6.214], [0.622, 3.998, 5.147], [3.525, 1.69, 7.156], [3.947, 2.419, 4.467], [8.896, 5.487, 9.811]], "Si": [[7.051, 2.714, 2.778], [6.646, 3.977, 6.994], [1.167, 4.916, 6.54], [0.62, 6.969, 4.435], [0.806, 2.567, 0.96], [2.392, 6.983, 0.41], [7.539, 0.906, 6.685], [1.966, 8.192, 5.859], [4.332, 8.798, 5.934], [3.307, 7.096, 3.26], [1.796, 4.86, 2.321], [2.696, 0.548, 7.907], [6.612, 9.939, 4.252], [5.816, 1.032, 1.44], [7.562, 6.362, 0.139], [5.856, 5.392, 2.482], [9.035, 4.135, 8.868], [4.212, 2.914, 2.98], [0.026, 3.039, 3.908], [9.686, 1.26, 8.74], [3.885, 5.068, 8.284], [2.844, 1.345, 0.676], [6.219, 6.832, 7.304], [9.629, 9.956, 4.268]]}}, "run_times": ["a learned potential's quench at 7 K/ps in LAMMPS, 4 melts to a run, 4 runs (398 to 401 atoms): 4,924 to 5,042 s each on 4 vCPUs (AMD EPYC).", "a learned potential's quench of 6 small cells in LAMMPS (81 atoms): 218 s on 4 vCPUs (AMD EPYC).", "r²SCAN relaxation, 6 runs (76 to 81 atoms): 21 to 52 s each on 16 vCPUs (AMD EPYC, Intel Xeon).", "r²SCAN single point, 6 runs (76 to 81 atoms): 7 to 10 s each on 16 vCPUs (AMD EPYC, Intel Xeon).", "HSE06 single point, 6 runs (76 to 81 atoms): 13 to 21 s each on 16 vCPUs (AMD EPYC)."]}